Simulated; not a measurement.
{"title": "Diffusion of Cu through Nb₄N₃, as an interstitial", "series": ["Cu in conducting nitrides, between the sites", "Guests in Nb₄N₃, between the sites"], "method": "Plane-wave PAW DFT in our DFT code, in a neutral periodic cell of the ideal crystal, of fixed size, at 0 K, with no zero-point energy or spin–orbit coupling. The learned potentials PET-MAD-S 1.6 and PET-OMat-S 1.0 proposed starting structures, and give none of the values. r²SCAN relaxed them with quicker settings: a 2×2×2 k-mesh, a smearing of 0.2 eV, coarser grids, larger cores for a host's late metals, and plane waves that fade out around 390 eV. r²SCAN's energies are single points at those structures, on a 6×6×6 mesh (interpolated from a coarser one) with that cutoff at 510 eV and a search for lower electronic and magnetic states, and are extrapolated from a smearing of 0.1 eV to none. PBEsol, RPBE and optB86b-vdW gave single points on the coarse mesh, with spin only where r²SCAN has moments and with those structures stretched to each one's own lattice, and take r²SCAN's correction for the mesh. HSE06 did likewise at r²SCAN's lattice, for r²SCAN's lowest form and highest saddle alone, though a hybrid on so coarse a mesh is unreliable in a conductor.", "search": "As the barrier was high, each potential first led a narrow search of its own. Since a low form had been set aside, a wider search let a displaced atom go about 6.1 Å from the guest, in place of 4.7. That one is kept, and with the quicker settings its highest saddle lay 1.30 eV lower in r²SCAN. In it the potential found 14 forms and tried 97 paths between them. Over all the searches, r²SCAN made 37 relaxations, screened the saddles that could matter by single points, and made 13 climbing-image elastic bands, from bent starts. No saddle's vibrations were calculated. The search lets the guest push out a host atom that stays near, but adds no other defect to the ideal crystal. This is diffusion through the perfect lattice, while in a real film grain boundaries are often much faster.", "definitions": "The migration barrier is the highest saddle of the lowest path found on which the guest can travel without end, over the defect's lowest form. The highest saddle over the guest's own element is the solution energy plus the barrier. The guest comes from face-centred cubic Cu. A relaxation volume is by how much the defect would swell the crystal at a fixed shape (which the bulk modulus also assumes), and directions are on the conventional cell's three axes.", "known_errors": "Interstitials' barriers in compounds haven't been checked against measurements. In tests, a final mesh 1.6 times as dense moved 9 barriers by 0.01 eV on average (0.4% of their size, and 0.03 eV at most), and 21 vacancies' formation energies by 0.03 eV on average (1.4% of their size, and 0.13 eV at most). Cells of twice the size moved 14 barriers by 0.09 eV on average (3.0% of their size, and 0.39 eV at most), and 12 vacancies' formation energies by 0.07 eV on average (2.3% of their size, and 0.29 eV at most). VASP in our DFT code's place moved 7 barriers by 0.01 eV on average (0.3% of their size, and 0.02 eV at most), and 4 vacancies' formation energies by 0.01 eV on average (0.3% of their size, and 0.02 eV at most). The search can miss a lower path or form. Of 53 routes that a test searched again, twice as hard and with other potentials, 4 ended with a saddle or a resting form over 0.1 eV lower, and 2 with one that much higher, by up to 23% of the barrier. ", "host": {"name": "Nb₄N₃", "structure": "Nb₄N₃ type, which is rock salt with ordered vacancies on a quarter of the nitrogen sites", "space_group": "I4/mmm (139)", "r²SCAN lattice constants, Å": [4.396, 4.396, 8.615], "r²SCAN bulk modulus, GPa": 299, "supercell": "112 sites, at least 12.31 Å from their images", "formation energy, eV per atom": {"r²SCAN": -1.13, "PBEsol": -1.17, "RPBE": -0.84, "optB86b-vdW": -1.16}, "r²SCAN mean Bader charges, e": {"Nb": 1.36, "N": -1.82}, "r²SCAN chemical potentials, in eV from the pure elements'": {"Nb-rich (where N vacancies cost nothing)": {"Nb": -0.1, "N": -2.51}, "N-rich (where Nb vacancies cost nothing)": {"Nb": -1.73, "N": -0.34}}}, "values": {"migration barrier, eV": {"r²SCAN": 3.65, "PBEsol": 3.89, "RPBE": 3.53, "optB86b-vdW": 3.76, "HSE06": 3.73}, "solution energy, eV": {"r²SCAN": 2.95, "PBEsol": 2.74, "RPBE": 2.9, "optB86b-vdW": 2.71}, "highest saddle over the guest's own element, eV": {"r²SCAN": 6.6, "PBEsol": 6.63, "RPBE": 6.43, "optB86b-vdW": 6.48}, "directions": "That barrier is for travel within the (0 0 1) plane or any equivalent.", "migration barrier in all three dimensions (an upper bound), eV": {"PBEsol": 5.47, "RPBE": 4.91, "optB86b-vdW": 5.37}}, "rates": {"about": "Each is log₁₀ of a rate in s⁻¹, as ν exp(−E/kT) with that functional's energy. ν is 4.6 THz, the frequency in a sine-shaped well of the limiting hop's r²SCAN height, length and mass. That leaves out the entropy and the number of equivalent hops, which can add two or more decades, and an error of 0.1 eV is 0.75 decades at 400 °C.", "one interstitial's passages over the highest saddle": {"100 °C": {"r²SCAN": -36.7, "PBEsol": -39.9, "RPBE": -35.1, "optB86b-vdW": -38.2}, "400 °C": {"r²SCAN": -14.7, "PBEsol": -16.5, "RPBE": -13.8, "optB86b-vdW": -15.5}, "800 °C": {"r²SCAN": -4.5, "PBEsol": -5.6, "RPBE": -3.9, "optB86b-vdW": -5.0}}}, "the lowest form, in r²SCAN": {"form": "The guest lies off the sites, 2.08 Å from the nearest.", "guest's nearest atoms' distances, Å": {"Nb": [2.32, 2.32, 2.38, 2.38, 2.38, 2.38]}, "guest's Bader charge, e": -1.06, "guest's Bader volume, Å³": 13.5, "guest's moment, μB": 0.0, "relaxation volume, Å³": 11.0, "atoms around the guest (x y z from it, Å)": "Nb 0.00 0.00 2.32; Nb 0.00 -0.01 -2.32; Nb 0.00 2.38 0.00; Nb -2.38 0.00 0.00; Nb 0.00 -2.38 0.00; Nb 2.38 0.00 0.00; N -2.21 0.00 -2.16; N 0.00 2.21 2.15; N 0.00 2.20 -2.16; N 2.21 0.00 2.16; N -2.21 0.00 2.16; N 2.21 0.00 -2.16; N 0.00 -2.21 -2.15; N 0.00 -2.21 2.16; N -2.20 2.20 0.00; N 2.20 2.20 0.00; N -2.20 -2.20 0.00; N 2.20 -2.20 0.00"}, "the highest saddle, in r²SCAN": {"on a hop in which": "the guest moves 3.04 Å", "guest's nearest atoms' distances, Å": {"Nb": [2.17, 2.17, 2.56, 2.61, 2.65, 2.67], "N": [2.72, 2.75, 2.75, 2.76]}, "guest's Bader charge, e": -0.79, "guest's Bader volume, Å³": 13.4, "guest's moment, μB": 0.0, "relaxation volume, Å³": 14.9, "atoms around the guest (x y z from it, Å)": "Nb -0.02 -1.59 -1.47; Nb 0.02 1.62 1.45; Nb -2.09 -1.04 1.04; Nb 2.14 -1.02 1.08; Nb 2.14 1.13 -1.08; Nb -2.16 1.13 -1.09; N 2.19 -1.10 -1.17; N -2.21 1.22 1.08; N 2.21 1.23 1.09; N -2.22 -1.11 -1.21; Nb 0.03 -1.04 3.10; Nb -0.01 -3.21 1.01; Nb -0.01 1.13 -3.19"}, "path": {"about": "Energies here are r²SCAN's with the quicker settings, over form A, which is the lowest with the final ones. These hops can be repeated without end, and each round advances the guest by 4.4 Å along [1 0 0] on average.", "forms": {"A": {"energy, eV": 0.0, "form": "The guest lies off the sites, 2.08 Å from the nearest."}, "B": {"energy, eV": 1.15, "form": "The guest lies off the sites, 2.07 Å from the nearest. Empty or shared site: N (3.1 Å from the guest). An atom of N (5.3 Å from the guest) lies off the sites, 2.13 Å from an atom of Nb."}, "C": {"energy, eV": 2.05, "form": "The guest is on a site of N, 0.04 Å from its centre. An atom of N (3.1 Å from the guest) lies off the sites, 2.14 Å from an atom of Nb."}}, "hops": [{"from": "A", "to": "B", "in which": "an atom of N moves 3.09 Å", "top, eV": 3.43}, {"from": "B", "to": "C", "in which": "the guest moves 3.04 Å", "top, eV": 3.78}, {"from": "C", "to": "B", "in which": "the guest moves 3.04 Å", "top, eV": 3.78}, {"from": "B", "to": "A", "in which": "an atom of N moves 3.09 Å", "top, eV": 3.43}]}, "run_times": ["r²SCAN relaxation of the perfect supercell, in our DFT code (112 atoms): 61 s on 16 vCPUs (AMD EPYC).", "r²SCAN single points at the full cutoff, on the fine mesh with a search for lower electronic states, and on the coarse mesh, in our DFT code, 4 runs (112 to 113 atoms): 877 to 2,382 s each on 16 vCPUs (AMD EPYC, Intel Xeon).", "single points in PBEsol, RPBE, optB86b-vdW, in our DFT code, 2 runs (112 to 113 atoms): 143 to 456 s each on 8 vCPUs (AMD EPYC).", "relaxations of a reference crystal or molecule in each functional, in our DFT code, 8 runs (1 to 7 atoms): 6 to 106 s each on 8 vCPUs (AMD EPYC).", "a search for forms and paths with the learned potential PET-OMat-S 1.0, which only proposes structures, 2 runs (113 atoms): 2,291 to 2,301 s each on 8 vCPUs (AMD EPYC).", "a stretch of the search for the lowest path, which is many r²SCAN relaxations and elastic bands, in our DFT code, 6 runs (113 atoms): 210 to 3,409 s each on 16 vCPUs (AMD EPYC, Intel Xeon).", "a search for forms and paths with the learned potential PET-MAD-S 1.6, which only proposes structures (113 atoms): 731 s on 8 vCPUs (Intel Xeon).", "single points in HSE06, in our DFT code (113 atoms): 51 s on one H100."]}